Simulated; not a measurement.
{"what": "One Ar atom of 50 eV hits Si(100)-(2×1), with one Cl on each dimer atom, along the normal, as an ion from a plasma would", "aimed_at": "point 1 of an evenly scattered sequence", "series": "Other records change one of the energy, the projectile, the angle, the aim and the surface.", "method": "Born–Oppenheimer dynamics on r²SCAN forces from plane-wave PAW DFT in VASP, at a cutoff of 400 eV, with the PAW files Si_GW, H_GW, Cl_h and Ar_GW, the Γ point, Gaussian smearing of 0.08 eV and no dipole correction. Our script moved the atoms by velocity Verlet, with a varying time step. The slab was relaxed in r²SCAN, to forces of 0.03 eV/Å, and starts at rest, with no thermal or zero-point motion. The Ar arrives as a neutral atom with 50 eV far from the surface, and stands for an ion that has been neutralised on its way in. The atoms at the slab's back are on weak springs, with friction and a mass of at least 16 daltons, so that they take up the shock as a deep solid would. Atoms over 6.1 Å to the side of the first contact have a weaker friction, which takes up what would have spread sideways, unless the projectile has touched them or they're off their sites. Spin-polarised states are tried as atoms come loose. They're also tried every 70 steps while a bond is broken. If a trial's state is lower, and the atom or group that gains the moment is loose, that gets the difference back as motion, having been pulled back by too high a state. Otherwise the difference is lost. Whatever comes clear of the slab is taken out of the cell, and its energy is corrected for the rest of its way by calculating it and the slab apart. The run ends 60 fs after the last atom had 1 eV or was on its way out, or at a limit of time or steps. It goes on for up to 510 fs after the hardest collision while a halogen, or a projectile heavier than He, is driven in and most of the energy is potential, since it may then rebound. If a bond has changed, an atom other than H is over 2 Å from its place, or the slab has gained or lost an atom, it's then relaxed with its back held, which is a sudden quench.", "surface": "The slab was cut from the bulk crystal, with 7 atomic layers and an H-capped back. The lowest 2 layers and their H are held. For this impact it was repeated sideways, to 2 times the area and thickened by 2.7 Å of its crystal. The cell is Si₁₄₄Cl₁₆H₃₂, over 236 Å², and 13.6 Å thick. Here only 64 atoms count as its back, and the rest are free.", "known_errors": "This is one trajectory, and no yield or mean. The first collision changes smoothly with the aim and the energy, but what leaves and what damage stays can change wholly with a shift of a few tenths of an Å, as a real surface's vibrations would bring. The surface is undamaged, where one under a plasma is soon disordered. The electrons stay in their ground state, so an ion's neutralisation energy and any heating of the electrons are left out. Along the part of its path that lies no more than 1 Å outside the slab, Lindhard and Scharff's formula puts the projectile's loss to them at 2.4 eV (5% of its energy), which is only a rough guide for so slow an atom. The usual cells' sizes and frictions were tested with the learned potential NEP89 and a ZBL repulsion, on 780 impacts of Ar at 25 to 75 eV on 13 surfaces, against cells of about 800 to 1,500 atoms, which for the amorphous ones were wider but no deeper. The projectile's fate was the same in 97%, and the energy that it kept differed by a mean 0.4% of the impact's. Where either cell lost an atom off its top, both lost as many in about 70%. The counts of broken bonds differed by 28% of their mean. This sort of impact hasn't been checked against measurements.", "depths": "Depths count down from the host's top, which is the highest atom of its own elements in the slab at rest, outside any loose molecule, and are negative above that. Bonds are judged by distance.", "first_atoms_near_the_line_of_flight_in_r²SCAN": [{"atom": "Si", "depth_Å": 1.21, "off_the_line_by_Å": 1.91, "bonded_to": "4 Si", "its_shortest_bond_Å": 2.35}, {"atom": "Si", "depth_Å": 2.45, "off_the_line_by_Å": 0.14, "bonded_to": "4 Si", "its_shortest_bond_Å": 2.37}, {"atom": "Si", "depth_Å": 3.84, "off_the_line_by_Å": 1.84, "bonded_to": "4 Si", "its_shortest_bond_Å": 2.37}, {"atom": "Si", "depth_Å": 6.65, "off_the_line_by_Å": 1.81, "bonded_to": "4 Si", "its_shortest_bond_Å": 2.34}], "the_hardest_collision": {"about": "The step with the greatest force on the projectile, before anything had left. Its potential energy counts from the slab at rest and the projectile far away, and is a single point in each method on r²SCAN's structures. ", "fs": 40.2, "depth_Å": 1.28, "nearest_atom": "Si", "distance_Å": 1.38, "r²SCAN_force_eV_per_Å": 70.7, "the_projectile's_kinetic_energy_eV": 16.27, "potential_energy_eV": {"r²SCAN": 24.5, "r²SCAN+rVV10": 24.32, "PBEsol": 23.48, "RPBE": 25.09}, "the_methods'_spread": "1.61 eV, which is 3% of the impact's energy"}, "starting_structure": {"about": "36 atoms at and beneath the first contact, relaxed in r²SCAN. All places are in Cartesian Å, with x and y from the aim, and z from the host's top. The line of flight crosses x = y = 0 at z = 3.93.", "cell": [[10.872, 10.872, 0.0], [-10.872, 10.872, 0.0], [0.0, 0.0, 27.6]], "r²SCAN_gap_on_these_k-points_eV": 1.22, "atoms": ["Cl -0.15 2.74 1.94", "Cl -2.87 0.03 1.94", "Cl 2.59 0.01 1.93", "Cl -0.13 -2.71 1.93", "Si -0.64 3.23 0.00", "Si -3.36 0.52 0.00", "Si 4.79 -2.20 0.00", "Si 2.08 -4.92 0.00", "Si 3.08 -0.49 0.00", "Si 0.37 -3.21 0.00", "Si -2.35 4.94 0.00", "Si -5.07 2.23 0.00", "Si -1.56 1.44 -1.21", "Si 1.16 4.16 -1.21", "Si -4.28 -1.28 -1.21", "Si 3.87 -4.00 -1.21", "Si 1.29 -1.41 -1.21", "Si 4.01 1.30 -1.21", "Si -1.43 -4.13 -1.21", "Si -4.15 4.02 -1.21", "Si -0.14 0.01 -2.45", "Si 2.58 2.73 -2.45", "Si -2.86 -2.70 -2.45", "Si 2.58 -2.71 -2.69", "Si -2.85 2.73 -2.69", "Si 5.30 0.01 -2.69", "Si 1.22 1.37 -3.84", "Si -1.49 -1.35 -3.84", "Si 3.94 -1.35 -4.02", "Si 1.23 -4.07 -4.02", "Si -1.49 4.08 -4.02", "Si -4.21 1.37 -4.02", "Si 2.56 0.04 -5.29", "Si -0.16 -2.68 -5.29", "Si -0.10 2.70 -5.29", "Si -2.82 -0.02 -5.29"]}, "run_times": ["r²SCAN relaxation in VASP (192 atoms): 1,309 s on 32 vCPUs (AMD EPYC).", "single points of a free atom or molecule in VASP, in several spin states (r²SCAN), 2 runs (1 atoms): 32 to 36 s each on 16 vCPUs (AMD EPYC, Intel Xeon).", "a leg of a r²SCAN trajectory in VASP, 8 runs (193 atoms): 4,309 to 7,510 s each on 32 vCPUs (AMD EPYC, Intel Xeon).", "single points in VASP (r²SCAN, r²SCAN+rVV10, PBEsol, RPBE), 2 runs (192 to 193 atoms): 520 to 635 s each on 32 vCPUs (AMD EPYC, Intel Xeon).", "single points of a free atom or molecule in VASP, in several spin states (r²SCAN, r²SCAN+rVV10, PBEsol, RPBE) (1 atoms): 54 s on 16 vCPUs (AMD EPYC).", "r²SCAN single point in VASP, with Bader's charges by critic2 (192 atoms): 836 s on 32 vCPUs (Intel Xeon)."]}